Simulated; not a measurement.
{"material": "amorphous Si₄₇Y₂₅Al₁₈Ti₁₀ oxynitride with 36% N", "family": "silicate, aluminate and oxynitride glasses", "design": {"Al": 18, "Mg": 0, "Sr": 0, "La": 0, "Y": 25, "Sc": 0, "Ta": 0, "Ti": 10, "nitrogen": 36}, "nominal_atomic_percent": {"Si": 18.7, "Y": 9.95, "Al": 7.16, "Ti": 3.98, "O": 38.53, "N": 21.67}, "method": "One small cell of this glass, which a learned potential quenched from the melt. r²SCAN in the DFT code relaxed the atoms without spin, in a cell whose volume the potential had set, and HSE06 was run on the result. A gap lies between a cell's highest filled and lowest empty levels at Γ, so tail and defect states count. The formation energy is from the elements' crystals and O₂ and N₂ molecules, with no correction. The quench is many orders of magnitude faster than any real melt's, and the glass has no hydrogen or pores, so a deposited film may be denser or lighter. This composition may crystallise, unmix or lose nitrogen when it is really melted.", "check_against_measurements": "None of these values has been checked against measurements.", "atoms_in_the_cell": {"Al": 5, "N": 17, "O": 30, "Si": 15, "Ti": 3, "Y": 8}, "shows_crystalline_order": false, "formation_energy_ev_per_atom": -2.481, "r2scan_gap_ev": 2.291, "hse06_gap_ev": 3.346, "relaxation": {"converged": true, "steps": 12, "energy_change_ev": -0.233, "largest_force_left_ev_per_angstrom": 0.043}, "structure_from_the_learned_potential": {"cubic_cell_side_angstrom": 9.966, "positions_angstrom": {"Al": [[6.93, 5.417, 7.978], [0.292, 4.313, 4.203], [7.149, 4.456, 4.3], [6.93, 8.006, 9.675], [8.642, 6.338, 3.084]], "N": [[3.297, 6.694, 9.568], [6.104, 3.653, 8.075], [1.188, 8.283, 0.802], [6.111, 4.934, 5.889], [8.745, 8.235, 9.426], [6.375, 2.924, 0.977], [1.788, 4.02, 5.17], [5.243, 7.676, 5.191], [3.802, 9.317, 0.293], [3.668, 7.93, 2.772], [7.522, 9.237, 4.225], [6.173, 8.166, 1.445], [0.314, 3.02, 2.801], [4.069, 4.158, 0.038], [3.55, 4.843, 7.243], [8.56, 1.063, 2.033], [5.374, 0.335, 2.732]], "O": [[9.376, 1.296, 4.801], [3.578, 2.571, 2.756], [0.348, 3.341, 7.794], [1.141, 0.404, 3.096], [0.29, 6.042, 3.647], [1.607, 4.54, 9.406], [1.502, 1.637, 9.668], [8.88, 7.728, 2.065], [1.934, 8.795, 8.176], [6.53, 2.862, 3.762], [7.907, 4.789, 2.546], [7.516, 6.359, 4.399], [9.658, 8.849, 5.839], [7.286, 6.991, 6.979], [9.48, 1.032, 8.121], [6.427, 6.309, 9.418], [4.203, 9.808, 7.47], [8.683, 5.069, 8.073], [4.704, 1.653, 9.263], [9.186, 3.383, 0.137], [9.742, 5.841, 0.262], [1.214, 6.134, 6.946], [4.928, 5.61, 3.296], [2.725, 9.488, 5.387], [2.84, 6.511, 4.9], [7.428, 0.705, 6.337], [4.533, 2.555, 5.887], [8.714, 3.993, 5.088], [1.977, 1.271, 7.059], [6.25, 9.419, 8.915]], "Si": [[9.702, 7.414, 0.613], [5.361, 3.125, 9.549], [2.312, 5.346, 6.049], [8.544, 9.922, 5.364], [3.12, 5.15, 8.924], [4.787, 0.07, 9.028], [6.446, 6.619, 5.617], [9.886, 4.534, 9.116], [9.841, 1.421, 3.195], [0.91, 1.864, 8.159], [4.653, 8.97, 1.82], [2.546, 8.178, 9.73], [4.241, 6.898, 4.056], [4.964, 3.912, 6.709], [2.635, 9.696, 6.981]], "Ti": [[7.249, 9.479, 2.5], [5.385, 2.234, 2.527], [8.198, 3.099, 1.655]], "Y": [[1.541, 8.181, 3.607], [9.752, 0.204, 0.197], [2.125, 3.109, 1.188], [8.274, 2.726, 6.846], [2.622, 2.114, 4.779], [9.52, 7.365, 7.384], [4.951, 6.061, 1.153], [5.554, 9.886, 5.325]]}}, "structure_relaxed_by_dft": {"cubic_cell_side_angstrom": 9.966, "positions_angstrom": {"Al": [[6.931, 5.455, 8.004], [0.265, 4.24, 4.218], [7.134, 4.442, 4.331], [6.963, 8.036, 9.704], [8.647, 6.304, 3.088]], "N": [[3.34, 6.673, 9.52], [6.094, 3.677, 8.119], [1.241, 8.161, 0.76], [6.127, 4.934, 5.928], [8.789, 8.219, 9.446], [6.339, 2.988, 1.026], [1.748, 4.015, 5.221], [5.229, 7.65, 5.19], [3.826, 9.286, 0.297], [3.654, 7.881, 2.744], [7.483, 9.264, 4.196], [6.18, 8.198, 1.47], [0.312, 3.0, 2.773], [4.044, 4.162, 0.058], [3.539, 4.838, 7.24], [8.464, 1.102, 1.992], [5.307, 0.345, 2.768]], "O": [[9.49, 1.222, 4.704], [3.551, 2.606, 2.785], [0.319, 3.328, 7.804], [0.957, 0.264, 2.711], [0.297, 5.957, 3.621], [1.598, 4.529, 9.4], [1.501, 1.668, 9.705], [9.034, 7.685, 2.088], [2.001, 8.826, 8.162], [6.464, 2.86, 3.792], [7.906, 4.759, 2.588], [7.563, 6.339, 4.444], [9.615, 8.844, 5.795], [7.255, 7.024, 7.003], [9.503, 0.994, 8.182], [6.467, 6.333, 9.454], [4.265, 9.865, 7.526], [8.686, 5.084, 8.045], [4.71, 1.659, 9.364], [9.121, 3.364, 0.08], [9.71, 5.772, 0.282], [1.214, 6.17, 6.956], [4.943, 5.603, 3.315], [2.902, 9.709, 5.414], [2.825, 6.477, 4.872], [7.468, 0.764, 6.28], [4.543, 2.575, 5.926], [8.684, 3.908, 5.11], [1.99, 1.327, 7.116], [6.31, 9.485, 8.975]], "Si": [[9.72, 7.346, 0.583], [5.345, 3.143, 9.588], [2.298, 5.361, 6.061], [8.553, 9.953, 5.305], [3.118, 5.133, 8.914], [4.827, 0.082, 9.077], [6.454, 6.621, 5.627], [9.876, 4.526, 9.088], [9.81, 1.398, 3.089], [0.892, 1.863, 8.204], [4.639, 8.958, 1.837], [2.606, 8.15, 9.684], [4.223, 6.874, 4.057], [4.966, 3.936, 6.745], [2.707, 9.787, 7.016]], "Ti": [[7.168, 9.587, 2.49], [5.342, 2.276, 2.56], [8.168, 3.125, 1.603]], "Y": [[1.434, 8.054, 3.239], [9.841, 0.161, 0.296], [2.117, 3.147, 1.213], [8.225, 2.758, 6.938], [2.675, 2.156, 4.86], [9.495, 7.398, 7.339], [4.98, 6.064, 1.151], [5.504, 9.859, 5.329]]}}, "run_times": ["a learned potential's quench at 7 K/ps in LAMMPS, 4 melts to a run, 4 runs (402 atoms): 3,453 to 3,604 s each on 4 vCPUs (Intel Xeon).", "a learned potential's quench of 6 small cells in LAMMPS (78 atoms): 237 s on 4 vCPUs (AMD EPYC).", "r²SCAN relaxation, 6 runs (78 to 83 atoms): 25 to 82 s each on 16 vCPUs (AMD EPYC, Intel Xeon).", "r²SCAN single point, 6 runs (78 to 83 atoms): 7 to 21 s each on 16 vCPUs (AMD EPYC, Intel Xeon).", "HSE06 single point, 6 runs (78 to 83 atoms): 13 to 30 s each on 16 vCPUs (AMD EPYC, Intel Xeon)."]}